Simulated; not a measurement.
{"formula": "Sc5Pd2Al4", "space_group": "Pbam", "property": "plasma frequency and Fermi velocity", "method": {"name": "r²SCAN", "program": "The DFT code and BoltzTraP2 26.3.1", "known_error": "In our tests on 28 metals, its plasma frequencies missed the measured ones by 13% in the median and were mostly too high, most of all in the magnets Fe and FeSn, at 1.7 and 2.6 times the measured."}, "notes": ["BoltzTraP2 interpolated the bands from 1634 irreducible k-points. The sums over the Fermi surface are at 300 K, without spin–orbit coupling. The plasma frequency is Drude's, unscreened. All electrons are taken to have one mean free path λ, which isn't calculated. Correlations that make electrons heavier are left out."], "structure": {"cell": {"a": 7.433, "b": 16.98, "c": 3.286}, "sites": [["Sc", "2a", 0, 0, 0], ["Sc", "4g", 0.1242, 0.4238, 0], ["Sc", "4g", 0.2411, 0.2176, 0], ["Pd", "4h", 0.0302, 0.3062, 0.5], ["Al", "4h", 0.0748, 0.8506, 0.5], ["Al", "4h", 0.2104, 0.5704, 0.5]], "relaxed_in": "r²SCAN", "starting_structure": "a guess, made by putting other elements into another crystal's structure, and relaxing or resizing it with learned potentials"}, "values": {"plasma_frequency_eV": 2.91, "rms_fermi_velocity_1e5_m_per_s": 3.17, "resistivity_times_mean_free_path_1e-16_ohm_m2": 21.1, "lowest_plasma_frequency_eV": 1.64, "highest_plasma_frequency_eV": 4.12, "resistivity_times_mean_free_path_along_best_axis_1e-16_ohm_m2": 13.3, "resistivity_times_mean_free_path_along_worst_axis_1e-16_ohm_m2": 42.0}, "ground_state": {"method": "r²SCAN", "program": "dft", "energy_above_hull_meV_per_atom": 3, "magnetic_order": "none"}, "notes_on_the_results": {"notes": ["The plasma frequency is 4.12 eV along c, 2.41 along a and 1.64 along b, with a root mean square of 2.91. On their own k-mesh, these sums have 0.61 states per eV and atom at the Fermi level.", "The resistivity times λ is 13.3 × 10⁻¹⁶ Ω m² along c, 23.3 along a and 42.0 along b, with a harmonic mean of 21.1."]}, "run_times": {"this_property": ["r²SCAN single point with band energies, 10 runs (22 atoms, 120 k-points): from 17 s (bands at 45 k-points) to 87 s (bands at 817 k-points) on 16 vCPUs (AMD EPYC), summing to 9.8 min.", "BoltzTraP2, band interpolation and Boltzmann transport, 5 runs (22 atoms, 14 bands): from 3 s (250 irreducible k-points) to 24 s (1,634 irreducible k-points) on 4 vCPUs (AMD EPYC), summing to 43 s.", "Together these used 2.6 vCPU-hours."]}}